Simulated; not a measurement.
{"material": "Pbam Bi₂Al₄O₉(010) on P4/nmm BiOF(001)", "family": "junctions of semiconductors and insulators", "design": {"substrate": "BiOF", "film": "Bi2Al4O9", "fit": 1}, "method": "One abrupt interface between two stoichiometric slabs in vacuum, at 0 K, with the film strained to the substrate. Indices are on the axes of each space group's standard setting. Each crystal was relaxed beforehand in r²SCAN+rVV10 in VASP. The learned potential PET-MAD ranked its faces and endings, and with D3 chose the arrangement, and but for magnetic metals and some other magnets set the film's thinning and inner displacements and each slab's far face, which DFT holds as they are. r²SCAN+rVV10 in our DFT code (PAW, 480 eV, dipole correction) relaxed up to 6 Å on each side of the interface, and the same atoms of each slab alone, for up to three pairs of endings. The values are those of the pair with the highest work of separation less the cost of its two cuts, which is the potential's less what the bare slabs gain in DFT. Band edges are those of the unstrained bulk crystals in HSE06, plus any spin–orbit shift, lined up by the atoms' potentials in each slab's middle, and followed to the interface along any field there. The spin–orbit shifts of BiOF and Bi₂Al₄O₉ are HSE06's own, on that build. They're how far the whole zone's edges move, against the mean potential, when the coupling is turned on.", "check_against_measurements": {"summary": "The valence offsets were compared with published measurements on 103 pairs, whatever face was measured, and the conduction offsets on 40, many of them derived from measured gaps. They were 0.91 and 0.93 eV off (root mean square). Half of the valence offsets were within 0.38 eV, but 19 missed by over 1 eV, and the worst by 3.9 eV. Sorted afterwards, those with a face that is said to be made neutral by a partly filled plane, or with a warning of a field, did no better than predicting no change, and those with a gap of over 6 eV were about 1.2 eV off. The work and the dipole are unchecked. About a fifth of the library was added after this comparison: most of its magnets, ordered alloys and semimetals, every crystal of over 24 atoms, and those with Pr, Nd or a noble gas.", "properties": {"valence offset": {"bar": "missed, with a mean error in a change of 0.92 eV, against a bar of 0.35 and 1.76 for predicting no change", "least_change_taken_as_resolved": "0.95 eV"}, "conduction offset": {"bar": "missed, with a mean error in a change of 0.70 eV, against a bar of 0.35 and 1.42 for predicting no change", "least_change_taken_as_resolved": "0.95 eV"}}}, "warnings": ["Only those faces of Bi₂Al₄O₉ that have small cells were tried, so it may have one of lower energy.", "Nothing tests how far the two crystals would react in time, or whether this interface could be grown. Other faces, endings or oxygen contents can give very different values."], "caution": "Some of these results are doubtful; see the notes after them.", "substrate": {"formula": "BiOF", "space_group": "P4/nmm", "lattice_lengths_A": [3.729, 3.729, 6.179], "face": "(001)", "cells_in_the_ending": 1, "outer_planes_before_relaxing": "F, Bi at 0.8 Å, O₂ at 2.1 Å", "on_the_relaxed_bare_face": "each element's outermost atom lies at a depth of 0.0 Å for F, 0.8 Å for Bi and 2.1 Å for O", "hse06_gap_eV": 4.09, "r2scan_rvv10_gap_without_spin_orbit_coupling_eV": 3.78, "spin_orbit_coupling_included": true, "bare_ionisation_energy_eV": 7.49, "bare_electron_affinity_eV": 3.4}, "film": {"formula": "Bi2Al4O9", "space_group": "Pbam", "lattice_lengths_A": [7.695, 8.102, 5.677], "face": "(010)", "cells_in_the_ending": 1, "outer_planes_before_relaxing": "Bi, O₂ at 0.3 Å, Al at 1.4 Å, O₂ at 2.1 Å", "on_the_relaxed_bare_face": "each element's outermost atom lies at a depth of 0.0 Å for Bi, 0.2 Å for O and 1.5 Å for Al", "note": "The lattice lengths are the unstrained crystal's, and the bare levels the strained film's.", "hse06_gap_eV": 3.81, "r2scan_rvv10_gap_without_spin_orbit_coupling_eV": 3.17, "spin_orbit_coupling_included": true, "bare_ionisation_energy_eV": 6.36, "bare_electron_affinity_eV": 2.55}, "fit": "2 cells of Bi₂Al₄O₉(010) on 6 of BiOF(001), with [100] along [100], in 83.4 Å² and 258 atoms; the film is strained by −1.5% and −3.1% in the plane and +1.8% along its normal", "values": {"valence_offset_eV": 1.12, "conduction_offset_eV": 0.85, "work_of_separation_J_per_m2": 0.21, "shortest_distance_across_A": 2.64, "interface_dipole_eV": 0.0, "alignment": "staggered (type II), with the lower conduction edge in BiOF and the higher valence edge in Bi₂Al₄O₉"}, "standard_errors": {}, "definitions": {"valence_offset_eV": "The film's valence edge less the substrate's.", "conduction_offset_eV": "The film's conduction edge less the substrate's.", "work_of_separation_J_per_m2": "The energy to part the interface into two relaxed slabs, with the film still strained.", "shortest_distance_across_A": "The shortest distance between an atom of the substrate and one of the film.", "interface_dipole_eV": "How far joining raises the film's levels against the substrate's, from where a common vacuum level puts them."}, "search": ["the learned potential PET-MAD, with D3's dispersion, relaxed 32 placings, and has a work of separation of 0.22 J/m² for this one", "BiOF ends, before relaxing and in one cell of its face, in F, Bi at 0.8 Å, O₂ at 2.1 Å", "Bi₂Al₄O₉ ends, before relaxing and in one cell of its face, in Bi, O₂ at 0.3 Å, Al at 1.4 Å, O₂ at 2.1 Å"], "other_endings": [], "bonding": "shortest distance across 2.64 Å (Bi–F, the film's atom first); contacts within 1.17 times their covalent radii and 0.7 Å of both atoms' shortest: none", "structure": {"cell_A": [[7.458, 0.0, 0.0], [0.0, 11.187, 0.0], [0.0, 0.0, 56.0]], "symbols": "F Bi O O Bi F F Bi O O Bi F F Bi O O Bi F F Bi O O Bi F F Bi O O Bi F F Bi O O Bi F F Bi O O Bi F F Bi O O Bi F F Bi O O Bi F F Bi O O Bi F F Bi O O Bi F F Bi O O Bi F F Bi O O Bi F F Bi O O Bi F F Bi O O Bi F F Bi O O Bi F F Bi O O Bi F F Bi O O Bi F Bi O O Al O O Al Al O O O Al Bi O O O O Bi Al O O Al Al O O O Al Bi O O O O Bi Al O O Al Al O O O Al Bi O O O O Bi Al O O Al Al O O O Al Bi O O O O Bi Al O O Al Al O O O Al O O Bi Bi O O Al O O Al Al O O O Al Bi O O O O Bi Al O O Al Al O O O Al Bi O O O O Bi Al O O Al Al O O O Al Bi O O O O Bi Al O O Al Al O O O Al Bi O O O O Bi Al O O Al Al O O O Al O O Bi", "substrate_atoms": 108, "positions_from_the_learned_potential_A": [[2.0, 0.17, 7.61], [7.36, 1.75, 8.44], [7.44, 11.16, 9.75], [1.84, 1.85, 9.75], [1.82, 11.13, 11.03], [0.05, 1.94, 11.91], [1.86, 0.0, 13.79], [0.0, 1.86, 14.64], [0.0, 0.0, 15.94], [1.86, 1.86, 15.94], [1.86, 0.0, 17.23], [0.0, 1.86, 18.08], [1.66, 11.14, 19.95], [7.46, 1.8, 20.81], [0.01, 11.18, 22.12], [1.85, 1.85, 22.14], [1.96, 0.0, 23.38], [7.26, 2.05, 24.24], [2.0, 3.9, 7.61], [7.36, 5.47, 8.44], [7.44, 3.71, 9.75], [1.84, 5.58, 9.75], [1.82, 3.67, 11.03], [0.05, 5.67, 11.91], [1.86, 3.73, 13.79], [0.0, 5.59, 14.64], [0.0, 3.73, 15.94], [1.86, 5.59, 15.94], [1.86, 3.73, 17.23], [0.0, 5.59, 18.08], [1.98, 3.68, 20.0], [7.38, 5.6, 20.89], [7.44, 3.74, 22.16], [1.84, 5.59, 22.15], [1.79, 3.78, 23.51], [0.29, 5.58, 24.3], [2.0, 7.63, 7.61], [7.36, 9.2, 8.44], [7.44, 7.44, 9.75], [1.84, 9.3, 9.75], [1.82, 7.4, 11.03], [0.05, 9.4, 11.91], [1.86, 7.46, 13.79], [0.0, 9.32, 14.64], [0.0, 7.46, 15.94], [1.86, 9.32, 15.94], [1.86, 7.46, 17.23], [0.0, 9.32, 18.08], [1.9, 7.56, 20.0], [0.03, 9.37, 20.8], [7.43, 7.45, 22.17], [1.85, 9.32, 22.15], [1.81, 7.35, 23.5], [7.1, 9.27, 24.25], [5.73, 0.17, 7.61], [3.63, 1.75, 8.44], [3.71, 11.16, 9.75], [5.57, 1.85, 9.75], [5.55, 11.13, 11.03], [3.78, 1.94, 11.91], [5.59, 0.0, 13.79], [3.73, 1.86, 14.64], [3.73, 0.0, 15.94], [5.59, 1.86, 15.94], [5.59, 0.0, 17.23], [3.73, 1.86, 18.08], [5.87, 0.02, 19.95], [3.67, 1.96, 20.84], [3.71, 11.18, 22.01], [5.58, 1.89, 22.06], [5.57, 11.13, 23.38], [3.76, 1.6, 24.14], [5.73, 3.9, 7.61], [3.63, 5.47, 8.44], [3.71, 3.71, 9.75], [5.57, 5.58, 9.75], [5.55, 3.67, 11.03], [3.78, 5.67, 11.91], [5.59, 3.73, 13.79], [3.73, 5.59, 14.64], [3.73, 3.73, 15.94], [5.59, 5.59, 15.94], [5.59, 3.73, 17.23], [3.73, 5.59, 18.08], [5.49, 3.88, 20.0], [3.75, 5.57, 20.87], [3.7, 3.73, 22.2], [5.58, 5.59, 22.22], [5.64, 3.61, 23.42], [3.28, 5.61, 24.37], [5.73, 7.63, 7.61], [3.63, 9.2, 8.44], [3.71, 7.44, 9.75], [5.57, 9.3, 9.75], [5.55, 7.4, 11.03], [3.78, 9.4, 11.91], [5.59, 7.46, 13.79], [3.73, 9.32, 14.64], [3.73, 7.46, 15.94], [5.59, 9.32, 15.94], [5.59, 7.46, 17.23], [3.73, 9.32, 18.08], [5.53, 7.3, 20.01], [3.65, 9.22, 20.84], [3.69, 7.45, 22.21], [5.57, 9.3, 22.05], [5.61, 7.58, 23.42], [3.89, 9.6, 24.18], [0.75, 0.49, 48.39], [1.65, 2.27, 48.15], [1.97, 5.0, 47.17], [1.39, 3.38, 46.84], [7.07, 3.46, 46.59], [6.96, 0.68, 46.66], [6.18, 4.82, 45.7], [6.17, 2.07, 45.71], [2.11, 2.9, 45.33], [5.09, 0.64, 45.21], [5.0, 3.44, 45.34], [3.52, 3.34, 44.41], [1.49, 0.73, 44.43], [7.13, 2.02, 44.12], [7.13, 4.8, 44.13], [3.46, 4.78, 43.38], [3.51, 1.97, 43.3], [5.13, 0.56, 43.06], [7.36, 3.42, 43.03], [1.5, 3.4, 42.38], [1.43, 0.61, 42.23], [2.54, 2.05, 41.67], [2.54, 4.75, 41.67], [6.27, 3.39, 41.67], [3.64, 0.61, 41.11], [3.57, 3.4, 40.96], [5.18, 3.4, 40.32], [7.44, 0.6, 40.29], [1.59, 2.01, 39.99], [1.59, 4.8, 39.98], [5.32, 4.81, 39.24], [5.32, 2.01, 39.23], [3.72, 0.61, 38.94], [1.45, 3.4, 38.9], [7.3, 3.4, 38.26], [7.37, 0.61, 38.11], [6.26, 4.75, 37.54], [6.27, 2.05, 37.55], [2.54, 3.4, 37.55], [5.16, 0.6, 36.99], [5.24, 3.4, 36.83], [3.63, 3.4, 36.19], [1.36, 0.61, 36.16], [7.21, 2.0, 35.86], [7.21, 4.8, 35.86], [3.48, 4.8, 35.11], [3.48, 2.0, 35.12], [5.09, 0.61, 34.81], [7.36, 3.4, 34.78], [1.51, 3.4, 34.14], [1.43, 0.61, 33.98], [2.54, 2.05, 33.42], [2.54, 4.75, 33.42], [6.27, 3.39, 33.42], [3.64, 0.62, 32.83], [3.57, 3.4, 32.72], [5.17, 3.43, 32.07], [7.42, 0.55, 32.01], [1.56, 1.97, 31.79], [1.61, 4.78, 31.72], [5.4, 4.81, 30.99], [5.4, 2.03, 30.99], [3.6, 0.74, 30.64], [1.54, 3.35, 30.68], [0.05, 3.43, 29.77], [7.43, 0.63, 29.86], [6.32, 4.82, 29.41], [6.33, 2.07, 29.4], [2.96, 2.94, 29.76], [5.45, 0.68, 28.55], [5.45, 3.45, 28.5], [3.66, 3.36, 28.21], [3.08, 4.94, 27.75], [3.37, 2.22, 26.95], [4.39, 0.51, 26.68], [0.75, 6.09, 48.39], [1.65, 7.86, 48.15], [1.97, 10.59, 47.17], [1.39, 8.98, 46.84], [7.07, 9.05, 46.59], [6.96, 6.27, 46.66], [6.18, 10.41, 45.7], [6.17, 7.67, 45.71], [2.11, 8.5, 45.33], [5.09, 6.23, 45.21], [5.0, 9.03, 45.34], [3.52, 8.93, 44.41], [1.49, 6.32, 44.43], [7.13, 7.62, 44.12], [7.13, 10.4, 44.13], [3.46, 10.38, 43.38], [3.51, 7.56, 43.3], [5.13, 6.15, 43.06], [7.36, 9.02, 43.03], [1.5, 8.99, 42.38], [1.43, 6.2, 42.23], [2.54, 7.65, 41.67], [2.54, 10.35, 41.67], [6.27, 8.99, 41.67], [3.64, 6.2, 41.11], [3.57, 9.0, 40.96], [5.18, 9.0, 40.32], [7.44, 6.19, 40.29], [1.59, 7.6, 39.99], [1.59, 10.4, 39.98], [5.32, 10.4, 39.24], [5.32, 7.6, 39.23], [3.72, 6.2, 38.94], [1.45, 9.0, 38.9], [7.3, 9.0, 38.26], [7.37, 6.2, 38.11], [6.26, 10.35, 37.54], [6.27, 7.64, 37.55], [2.54, 9.0, 37.55], [5.16, 6.2, 36.99], [5.24, 8.99, 36.83], [3.63, 9.0, 36.19], [1.36, 6.2, 36.16], [7.21, 7.59, 35.86], [7.21, 10.39, 35.86], [3.48, 10.39, 35.11], [3.48, 7.59, 35.12], [5.09, 6.21, 34.81], [7.36, 8.99, 34.78], [1.51, 9.0, 34.14], [1.43, 6.2, 33.98], [2.54, 7.65, 33.42], [2.54, 10.35, 33.42], [6.27, 8.99, 33.42], [3.65, 6.22, 32.83], [3.57, 9.0, 32.73], [5.17, 9.02, 32.07], [7.42, 6.16, 32.02], [1.58, 7.57, 31.78], [1.63, 10.37, 31.7], [5.38, 10.4, 30.97], [5.38, 7.63, 30.98], [3.6, 6.33, 30.62], [1.55, 8.93, 30.65], [0.04, 9.03, 29.77], [7.44, 6.24, 29.87], [6.31, 10.4, 29.4], [6.33, 7.67, 29.4], [2.93, 8.5, 29.67], [5.45, 6.26, 28.57], [5.44, 9.04, 28.48], [3.67, 8.92, 28.12], [3.06, 10.5, 27.65], [3.44, 7.76, 26.83], [4.43, 6.01, 26.68]], "relaxed_positions_A": [[2.0, 0.17, 7.61], [7.36, 1.75, 8.44], [7.44, 11.16, 9.75], [1.84, 1.85, 9.75], [1.82, 11.13, 11.03], [0.05, 1.94, 11.91], [1.86, 0.0, 13.79], [0.0, 1.86, 14.64], [0.0, 0.0, 15.94], [1.86, 1.86, 15.94], [1.86, 0.0, 17.23], [0.0, 1.86, 18.08], [1.72, 11.2, 19.94], [7.47, 1.84, 20.8], [0.01, 11.2, 22.08], [1.85, 1.87, 22.13], [1.95, 0.0, 23.36], [7.19, 1.98, 24.22], [2.0, 3.9, 7.61], [7.36, 5.47, 8.44], [7.44, 3.71, 9.75], [1.84, 5.58, 9.75], [1.82, 3.67, 11.03], [0.05, 5.67, 11.91], [1.86, 3.73, 13.79], [0.0, 5.59, 14.64], [0.0, 3.73, 15.94], [1.86, 5.59, 15.94], [1.86, 3.73, 17.23], [0.0, 5.59, 18.08], [1.89, 3.73, 19.98], [7.41, 5.6, 20.86], [7.45, 3.75, 22.14], [1.84, 5.6, 22.14], [1.83, 3.78, 23.45], [0.17, 5.68, 24.25], [2.0, 7.63, 7.61], [7.36, 9.2, 8.44], [7.44, 7.44, 9.75], [1.84, 9.3, 9.75], [1.82, 7.4, 11.03], [0.05, 9.4, 11.91], [1.86, 7.46, 13.79], [0.0, 9.32, 14.64], [0.0, 7.46, 15.94], [1.86, 9.32, 15.94], [1.86, 7.46, 17.23], [0.0, 9.32, 18.08], [1.89, 7.51, 19.98], [0.02, 9.37, 20.8], [7.45, 7.47, 22.12], [1.86, 9.34, 22.13], [1.82, 7.39, 23.48], [7.2, 9.27, 24.21], [5.73, 0.17, 7.61], [3.63, 1.75, 8.44], [3.71, 11.16, 9.75], [5.57, 1.85, 9.75], [5.55, 11.13, 11.03], [3.78, 1.94, 11.91], [5.59, 0.0, 13.79], [3.73, 1.86, 14.64], [3.73, 0.0, 15.94], [5.59, 1.86, 15.94], [5.59, 0.0, 17.23], [3.73, 1.86, 18.08], [5.78, 0.04, 19.92], [3.68, 1.95, 20.82], [3.72, 11.2, 22.01], [5.57, 1.91, 22.05], [5.58, 11.18, 23.37], [3.8, 1.66, 24.12], [5.73, 3.9, 7.61], [3.63, 5.47, 8.44], [3.71, 3.71, 9.75], [5.57, 5.58, 9.75], [5.55, 3.67, 11.03], [3.78, 5.67, 11.91], [5.59, 3.73, 13.79], [3.73, 5.59, 14.64], [3.73, 3.73, 15.94], [5.59, 5.59, 15.94], [5.59, 3.73, 17.23], [3.73, 5.59, 18.08], [5.51, 3.87, 19.98], [3.75, 5.61, 20.86], [3.7, 3.75, 22.18], [5.58, 5.61, 22.18], [5.64, 3.63, 23.41], [3.31, 5.62, 24.34], [5.73, 7.63, 7.61], [3.63, 9.2, 8.44], [3.71, 7.44, 9.75], [5.57, 9.3, 9.75], [5.55, 7.4, 11.03], [3.78, 9.4, 11.91], [5.59, 7.46, 13.79], [3.73, 9.32, 14.64], [3.73, 7.46, 15.94], [5.59, 9.32, 15.94], [5.59, 7.46, 17.23], [3.73, 9.32, 18.08], [5.52, 7.35, 19.97], [3.68, 9.26, 20.82], [3.7, 7.47, 22.19], [5.57, 9.31, 22.04], [5.65, 7.56, 23.4], [3.8, 9.65, 24.17], [0.75, 0.48, 48.39], [1.65, 2.26, 48.16], [1.97, 4.99, 47.17], [1.39, 3.37, 46.85], [7.07, 3.45, 46.59], [6.96, 0.67, 46.66], [6.18, 4.81, 45.71], [6.17, 2.06, 45.71], [2.11, 2.89, 45.34], [5.09, 0.63, 45.21], [5.0, 3.43, 45.35], [3.52, 3.33, 44.42], [1.49, 0.72, 44.44], [7.13, 2.01, 44.13], [7.13, 4.79, 44.14], [3.46, 4.77, 43.39], [3.51, 1.96, 43.31], [5.13, 0.55, 43.06], [7.36, 3.42, 43.04], [1.5, 3.39, 42.39], [1.43, 0.6, 42.24], [2.54, 2.04, 41.68], [2.54, 4.74, 41.68], [6.27, 3.38, 41.68], [3.64, 0.6, 41.12], [3.57, 3.39, 40.96], [5.18, 3.39, 40.33], [7.44, 0.59, 40.29], [1.59, 2.0, 39.99], [1.59, 4.8, 39.99], [5.32, 4.8, 39.24], [5.32, 2.0, 39.24], [3.71, 0.6, 38.94], [1.45, 3.39, 38.91], [7.3, 3.39, 38.27], [7.37, 0.6, 38.11], [6.26, 4.74, 37.55], [6.27, 2.04, 37.55], [2.54, 3.39, 37.55], [5.16, 0.59, 36.99], [5.24, 3.39, 36.84], [3.63, 3.39, 36.2], [1.36, 0.6, 36.17], [7.21, 1.99, 35.86], [7.21, 4.79, 35.87], [3.48, 4.79, 35.12], [3.48, 1.99, 35.12], [5.09, 0.6, 34.82], [7.36, 3.39, 34.78], [1.51, 3.39, 34.14], [1.43, 0.6, 33.99], [2.54, 2.04, 33.43], [2.54, 4.74, 33.43], [6.27, 3.38, 33.43], [3.65, 0.61, 32.83], [3.57, 3.39, 32.72], [5.17, 3.42, 32.08], [7.44, 0.54, 32.02], [1.56, 1.96, 31.79], [1.61, 4.78, 31.72], [5.4, 4.79, 30.98], [5.4, 2.02, 30.99], [3.61, 0.72, 30.65], [1.55, 3.34, 30.69], [0.06, 3.42, 29.77], [7.44, 0.62, 29.85], [6.33, 4.8, 29.42], [6.35, 2.06, 29.4], [2.96, 2.95, 29.76], [5.45, 0.66, 28.55], [5.46, 3.44, 28.49], [3.67, 3.36, 28.22], [3.1, 4.94, 27.74], [3.36, 2.19, 26.97], [4.38, 0.49, 26.7], [0.75, 6.08, 48.39], [1.65, 7.85, 48.16], [1.97, 10.58, 47.17], [1.39, 8.97, 46.85], [7.07, 9.04, 46.59], [6.96, 6.26, 46.66], [6.18, 10.4, 45.71], [6.17, 7.66, 45.71], [2.11, 8.49, 45.34], [5.09, 6.22, 45.21], [5.0, 9.02, 45.35], [3.52, 8.92, 44.42], [1.49, 6.31, 44.44], [7.13, 7.61, 44.13], [7.13, 10.39, 44.14], [3.46, 10.37, 43.39], [3.51, 7.55, 43.31], [5.13, 6.14, 43.06], [7.36, 9.01, 43.04], [1.5, 8.98, 42.39], [1.43, 6.19, 42.24], [2.54, 7.64, 41.68], [2.54, 10.34, 41.68], [6.27, 8.98, 41.68], [3.64, 6.19, 41.12], [3.57, 8.99, 40.96], [5.18, 8.99, 40.33], [7.44, 6.18, 40.29], [1.59, 7.59, 39.99], [1.59, 10.39, 39.99], [5.32, 10.39, 39.24], [5.32, 7.59, 39.24], [3.71, 6.19, 38.94], [1.45, 8.99, 38.91], [7.3, 8.99, 38.27], [7.37, 6.19, 38.11], [6.26, 10.34, 37.55], [6.27, 7.63, 37.55], [2.54, 8.99, 37.55], [5.16, 6.19, 36.99], [5.24, 8.98, 36.84], [3.63, 8.99, 36.2], [1.36, 6.19, 36.17], [7.21, 7.58, 35.86], [7.21, 10.38, 35.87], [3.48, 10.38, 35.12], [3.48, 7.58, 35.12], [5.09, 6.2, 34.82], [7.36, 8.99, 34.78], [1.51, 8.99, 34.14], [1.43, 6.19, 33.99], [2.54, 7.64, 33.43], [2.54, 10.34, 33.43], [6.27, 8.98, 33.43], [3.65, 6.21, 32.83], [3.57, 8.99, 32.72], [5.17, 9.01, 32.08], [7.43, 6.15, 32.03], [1.57, 7.56, 31.78], [1.63, 10.36, 31.7], [5.38, 10.39, 30.97], [5.39, 7.62, 30.98], [3.61, 6.3, 30.64], [1.57, 8.92, 30.65], [0.05, 9.02, 29.77], [7.45, 6.22, 29.87], [6.32, 10.39, 29.4], [6.34, 7.65, 29.4], [2.94, 8.49, 29.67], [5.46, 6.25, 28.58], [5.46, 9.03, 28.48], [3.68, 8.91, 28.13], [3.08, 10.49, 27.7], [3.47, 7.76, 26.82], [4.45, 6.01, 26.68]], "largest_force_eV_per_A": 0.118}, "notes_on_the_results": {"warnings": ["The comparison with measurements had no search of the whole zone, and took every spin–orbit shift from r²SCAN, so it doesn't test how the edges of BiOF and Bi₂Al₄O₉ are found here."]}, "run_times": ["structure search with the learned potential PET-MAD and D3 (258 atoms): 875 s on 16 vCPUs (AMD EPYC).", "r²SCAN+rVV10 potentials and edges of a bulk crystal in our DFT code, 2 runs (6 to 30 atoms): 4 to 7 s each on 16 vCPUs (AMD EPYC).", "HSE06 band edges of a bulk crystal in our DFT code (6 atoms): 6 s on 16 vCPUs (AMD EPYC).", "HSE06 band edges of a bulk crystal in our DFT code (30 atoms): 16 s on 60 vCPUs (AMD EPYC).", "r²SCAN+rVV10 relaxation of a slab in our DFT code, 3 runs (108 to 258 atoms): 125 to 1,008 s each on 16 vCPUs (Intel Xeon).", "r²SCAN+rVV10 single point of a slab in our DFT code, 3 runs (108 to 258 atoms): 128 to 393 s each on 16 vCPUs (Intel Xeon).", "HSE06 band edges of BiOF, at listed points and over the zone, in our DFT code (6 atoms): 12 s on 16 vCPUs (AMD EPYC).", "HSE06 band edges of BiOF over the zone, without and with spin–orbit coupling, each started from r²SCAN, in our DFT code (6 atoms): 38 s on 16 vCPUs (Intel Xeon).", "HSE06 band edges of Bi₂Al₄O₉, at listed points and over the zone, in our DFT code (30 atoms): 19 s on 16 vCPUs (AMD EPYC).", "HSE06 band edges of Bi₂Al₄O₉ over the zone, without and with spin–orbit coupling, each started from r²SCAN, in our DFT code (30 atoms): 317 s on 16 vCPUs (Intel Xeon)."]}